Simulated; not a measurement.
{"material": "amorphous Si₈₉Mg₁₁ oxide", "family": "silicate, aluminate and oxynitride glasses", "design": {"Al": 0, "Mg": 11, "Sr": 0, "La": 0, "Y": 0, "Sc": 0, "Ta": 0, "Ti": 0, "nitrogen": 0}, "nominal_atomic_percent": {"Si": 30.8, "Mg": 3.81, "O": 65.4}, "method": "One small cell of this glass, which a learned potential quenched from the melt. r²SCAN in the DFT code relaxed the atoms without spin, in a cell whose volume the potential had set, and HSE06 was run on the result. A gap lies between a cell's highest filled and lowest empty levels at Γ, so tail and defect states count. The formation energy is from the elements' crystals and O₂ and N₂ molecules, with no correction. The quench is many orders of magnitude faster than any real melt's, and the glass has no hydrogen or pores, so a deposited film may be denser or lighter. This composition may crystallise or unmix when it is really melted.", "check_against_measurements": "None of these values has been checked against measurements.", "atoms_in_the_cell": {"Mg": 3, "O": 53, "Si": 25}, "shows_crystalline_order": false, "formation_energy_ev_per_atom": -2.903, "r2scan_gap_ev": 4.754, "hse06_gap_ev": 5.851, "relaxation": {"converged": true, "steps": 9, "energy_change_ev": -0.095, "largest_force_left_ev_per_angstrom": 0.02}, "structure_from_the_learned_potential": {"cubic_cell_side_angstrom": 10.644, "positions_angstrom": {"Mg": [[3.855, 1.963, 0.812], [6.52, 7.483, 9.66], [1.824, 3.156, 9.302]], "O": [[0.035, 3.802, 8.911], [8.073, 9.882, 2.139], [9.485, 6.235, 2.407], [5.125, 7.205, 4.273], [5.822, 9.556, 6.916], [8.257, 0.871, 0.08], [9.8, 1.214, 2.231], [1.534, 8.004, 0.429], [9.176, 2.441, 7.22], [3.113, 7.762, 2.615], [7.343, 6.294, 5.543], [7.674, 2.702, 2.629], [3.064, 4.09, 4.091], [2.53, 1.415, 10.05], [6.673, 0.758, 8.609], [7.846, 0.528, 6.126], [3.634, 6.322, 0.528], [9.52, 7.625, 6.606], [10.613, 0.742, 5.956], [0.673, 5.265, 4.272], [10.188, 3.756, 2.497], [7.858, 3.978, 8.687], [5.046, 3.394, 2.382], [1.284, 9.893, 9.182], [5.753, 5.501, 9.766], [5.602, 4.497, 4.62], [5.013, 5.952, 6.627], [1.366, 5.805, 1.835], [8.31, 9.549, 8.076], [1.822, 1.472, 7.663], [2.385, 0.797, 5.091], [1.302, 3.158, 5.801], [9.297, 5.006, 6.877], [4.625, 1.914, 4.523], [3.313, 5.822, 8.588], [7.0, 5.204, 2.319], [10.146, 8.071, 9.304], [5.552, 8.817, 2.273], [2.411, 5.623, 6.167], [7.922, 6.941, 8.211], [9.175, 2.332, 4.584], [4.938, 8.152, 8.997], [6.663, 3.45, 0.354], [3.648, 10.357, 8.155], [8.278, 5.474, 0.06], [4.088, 9.795, 4.122], [3.189, 1.145, 2.483], [3.531, 3.836, 10.218], [3.464, 8.014, 6.901], [7.458, 7.509, 1.13], [6.719, 9.487, 10.556], [10.278, 9.817, 0.639], [5.532, 1.129, 0.387]], "Si": [[3.516, 6.394, 7.086], [9.129, 0.139, 1.238], [9.367, 3.814, 8.016], [2.369, 0.405, 8.827], [4.548, 3.439, 3.961], [8.125, 6.093, 1.557], [8.467, 6.346, 6.683], [5.763, 6.016, 5.195], [9.162, 1.485, 5.951], [7.114, 10.437, 7.382], [2.402, 6.982, 1.363], [9.244, 2.522, 2.998], [1.383, 1.541, 6.079], [6.594, 3.653, 1.947], [0.13, 5.264, 2.743], [9.103, 8.169, 8.098], [6.714, 0.509, 10.226], [6.904, 9.002, 1.472], [7.134, 4.567, 9.963], [3.568, 0.72, 3.957], [4.051, 5.324, 9.954], [1.856, 4.527, 5.107], [4.425, 8.396, 3.366], [0.525, 8.95, 10.244], [4.479, 9.018, 7.765]]}}, "structure_relaxed_by_dft": {"cubic_cell_side_angstrom": 10.644, "positions_angstrom": {"Mg": [[3.848, 1.842, 0.824], [6.512, 7.493, 9.649], [1.775, 3.11, 9.326]], "O": [[10.633, 3.782, 8.944], [8.097, 9.883, 2.133], [9.519, 6.24, 2.397], [5.129, 7.213, 4.259], [5.84, 9.553, 6.884], [8.24, 0.881, 0.087], [9.828, 1.212, 2.224], [1.51, 8.008, 0.447], [9.126, 2.431, 7.232], [3.13, 7.782, 2.6], [7.335, 6.304, 5.549], [7.684, 2.646, 2.581], [3.069, 4.078, 4.098], [2.513, 1.384, 10.066], [6.675, 0.713, 8.6], [7.844, 0.54, 6.08], [3.619, 6.344, 0.5], [9.533, 7.595, 6.6], [10.605, 0.783, 5.948], [0.671, 5.239, 4.273], [10.183, 3.762, 2.471], [7.818, 3.977, 8.705], [5.058, 3.374, 2.423], [1.327, 9.854, 9.157], [5.729, 5.512, 9.757], [5.59, 4.51, 4.649], [5.011, 6.009, 6.631], [1.395, 5.798, 1.847], [8.353, 9.57, 8.012], [1.798, 1.477, 7.69], [2.395, 0.8, 5.12], [1.328, 3.17, 5.829], [9.275, 4.996, 6.907], [4.631, 1.917, 4.571], [3.296, 5.877, 8.569], [7.06, 5.153, 2.354], [10.143, 8.076, 9.295], [5.557, 8.865, 2.265], [2.425, 5.64, 6.152], [7.911, 6.985, 8.211], [9.181, 2.379, 4.576], [4.95, 8.181, 8.97], [6.605, 3.457, 0.366], [3.687, 10.392, 8.147], [8.255, 5.468, 0.072], [4.097, 9.791, 4.146], [3.204, 1.133, 2.517], [3.475, 3.855, 10.183], [3.454, 8.057, 6.88], [7.444, 7.479, 1.204], [6.781, 9.433, 10.549], [10.279, 9.853, 0.591], [5.514, 1.026, 0.378]], "Si": [[3.509, 6.44, 7.071], [9.133, 0.151, 1.228], [9.333, 3.798, 8.045], [2.382, 0.399, 8.821], [4.555, 3.428, 3.996], [8.14, 6.073, 1.577], [8.459, 6.343, 6.701], [5.754, 6.033, 5.203], [9.153, 1.509, 5.94], [7.126, 10.441, 7.341], [2.409, 6.999, 1.359], [9.25, 2.519, 2.978], [1.391, 1.549, 6.099], [6.591, 3.629, 1.965], [0.15, 5.256, 2.742], [9.118, 8.182, 8.07], [6.72, 0.472, 10.212], [6.926, 8.996, 1.482], [7.098, 4.569, 9.978], [3.579, 0.722, 3.988], [4.011, 5.336, 9.925], [1.872, 4.529, 5.112], [4.439, 8.418, 3.36], [0.528, 8.961, 10.229], [4.491, 9.038, 7.739]]}}, "run_times": ["a learned potential's quench at 7 K/ps in LAMMPS, 4 melts to a run, 4 runs (399 to 401 atoms): 3,807 to 4,211 s each on 4 vCPUs (AMD EPYC).", "a learned potential's quench of 6 small cells in LAMMPS (81 atoms): 192 s on 4 vCPUs (Intel Xeon).", "r²SCAN relaxation, 6 runs (81 atoms): 17 to 93 s each on 16 vCPUs (AMD EPYC, Intel Xeon).", "r²SCAN single point, 6 runs (81 atoms): 7 to 23 s each on 16 vCPUs (Intel Xeon).", "HSE06 single point, 6 runs (81 atoms): 14 to 40 s each on 16 vCPUs (AMD EPYC, Intel Xeon)."]}